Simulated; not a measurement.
{"formula": "SrPt2Sb2", "space_group": "I4/mmm", "property": "electric field gradients and quadrupole couplings", "method": {"name": "r²SCAN", "program": "dft", "known_error": "In our tests on 74 crystals, 83 quadrupole couplings of various elements lay typically 10% from the measured ones, and within 25% four times in five, though small ones can be far off."}, "notes": ["Spin–orbit coupling is left out, which can move the gradients at and beside Pt and Sb. In our tests it moved some heavy elements' by next to nothing, and Bi's in Bi₂Se₃ by over half."], "caution": "Some of these results are doubtful; see the notes after them.", "values": {"sites": null}, "structure": {"cell": {"a": 4.746, "c": 10.719}, "sites": [["Sr", "2a", 0, 0, 0], ["Pt", "4d", 0, 0.5, 0.25], ["Sb", "4e", 0, 0, 0.3625]], "relaxed_in": "r²SCAN", "starting_structure": "a guess, made by putting other elements into another crystal's structure, and relaxing or resizing it with learned potentials"}, "ground_state": {"method": "r²SCAN", "program": "dft", "energy_above_hull_meV_per_atom": 100, "magnetic_order": "none"}, "notes_on_the_results": {"notes": ["The gradients are for atoms at rest. Vzz is the tensor's principal value of largest size, in 10²¹ V/m², and η its asymmetry. None is given as a value, since a gradient at Pt didn't settle.", "The gradient at Pt didn't settle, since its Vzz of about +0.55 changes by 0.18 on a coarser mesh of k-points.", "Vzz at other sites: Sr −2.19, Sb +15.2.", "At another element's site that isn't called unsure, a coarser mesh of k-points may change the gradient by up to a quarter, or by 0.04 × 10²¹ V/m² where it is small.", "The remaining notes are on the crystal's structure and ground state.", "Another structure of this formula, one built by analogy with a form of SrPd₂Sb₂, in space group P4/nmm, lies 98 meV per atom below the crystal."]}, "run_times": {"this_property": ["r²SCAN single point with electric field gradients, 2 runs (5 atoms, 800 eV cutoff): 67 s (1,600 k-points) and 1.9 min (3,456 k-points) on 4 vCPUs (Intel Xeon)."]}}